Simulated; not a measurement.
{"material": "P4₂/nmc Zn₃P₂(001) on Fd-3m ZnGa₂O₄(100)", "family": "junctions of semiconductors and insulators", "design": {"substrate": "ZnGa2O4", "film": "Zn3P2", "fit": 1}, "method": "One abrupt interface between two stoichiometric slabs in vacuum, at 0 K, with the film strained to the substrate. Indices are on the axes of each space group's standard setting. Each crystal was relaxed beforehand in r²SCAN+rVV10 in VASP. The learned potential PET-MAD ranked its faces and endings, and with D3 chose the arrangement, and but for magnetic metals and some other magnets set the film's thinning and inner displacements and each slab's far face, which DFT holds as they are. r²SCAN+rVV10 in our DFT code (PAW, 480 eV, dipole correction) relaxed up to 6 Å on each side of the interface, and the same atoms of each slab alone, for up to three pairs of endings. The values are those of the pair with the highest work of separation less the cost of its two cuts, which is the potential's less what the bare slabs gain in DFT. A further search with PET-MAD and D3 then tried ZnGa₂O₄(100) ending in a chessboard of its tetrahedral cations, which needs a doubled cell. Its best pair of endings was relaxed in the same way, with its next if that was within 0.5 J/m², unless the potential put them over 1.5 J/m² behind the first search's best. They're ranked against single points of the first search's leading pair on that build. In that ranking the cuts' costs are from the bare slabs' DFT energies, with the potential's allowance for one face of a slab having relaxed more than the other. Any lead of under 0.4 J/m² then counts as a tie. Band edges are those of the unstrained bulk crystals in HSE06, plus any spin–orbit shift, lined up by the atoms' potentials in each slab's middle, and followed to the interface along any field there. The spin–orbit shifts of ZnGa₂O₄ and Zn₃P₂ are from r²SCAN in VASP. For ZnGa₂O₄, VASP's first run ended with a residual of over 0.02 in its density, so the shifts are a second's, which left the kinetic energy's density unmixed.", "check_against_measurements": {"summary": "The valence offsets were compared with published measurements on 103 pairs, whatever face was measured, and the conduction offsets on 40, many of them derived from measured gaps. They were 0.91 and 0.93 eV off (root mean square). Half of the valence offsets were within 0.38 eV, but 19 missed by over 1 eV, and the worst by 3.9 eV. Sorted afterwards, those with a face that is said to be made neutral by a partly filled plane, or with a warning of a field, did no better than predicting no change, and those with a gap of over 6 eV were about 1.2 eV off. The work and the dipole are unchecked. About a fifth of the library was added after this comparison: most of its magnets, ordered alloys and semimetals, every crystal of over 24 atoms, and those with Pr, Nd or a noble gas.", "properties": {"valence offset": {"bar": "missed, with a mean error in a change of 0.92 eV, against a bar of 0.35 and 1.76 for predicting no change", "least_change_taken_as_resolved": "0.95 eV"}, "conduction offset": {"bar": "missed, with a mean error in a change of 0.70 eV, against a bar of 0.35 and 1.42 for predicting no change", "least_change_taken_as_resolved": "0.95 eV"}}}, "known_limit": "Our DFT code often warns that a k-mesh, which is shifted off Γ, lacks the crystal's symmetry. For 107 bulk crystals with that warning, the HSE06 gaps were within 0.1 eV of VASP's. Its effect on the slabs is untested.", "warnings": ["Only those faces of Zn₃P₂ that have small cells were tried, so it may have one of lower energy.", "Nothing tests how far the two crystals would react in time, or whether this interface could be grown. Other faces, endings or oxygen contents can give very different values."], "caution": "Some of these results are doubtful; see the notes after them.", "substrate": {"formula": "ZnGa2O4", "space_group": "Fd-3m", "lattice_lengths_A": [8.322, 8.322, 8.322], "face": "(100)", "cells_in_the_ending": 2, "outer_planes_before_relaxing": "Zn, Ga₄O₈ at 1.0 Å, Zn₂ at 2.1 Å", "on_the_relaxed_bare_face": "each element's outermost atom lies at a depth of 0.0 Å for Zn, 0.3 Å for O and 0.5 Å for Ga", "hse06_gap_eV": 4.41, "r2scan_rvv10_gap_without_spin_orbit_coupling_eV": 3.21, "spin_orbit_coupling_included": true, "bare_ionisation_energy_eV": 7.65, "bare_electron_affinity_eV": 3.24}, "film": {"formula": "Zn3P2", "space_group": "P4_2/nmc", "lattice_lengths_A": [7.996, 7.996, 11.306], "face": "(001)", "cells_in_the_ending": 1, "outer_planes_before_relaxing": "P₂, Zn₂ at 1.2 Å, Zn₄ at 1.6 Å, P₄ at 2.9 Å (the cut goes through a plane of P₄, and leaves it partly filled, with P₂)", "on_the_relaxed_bare_face": "each element's outermost atom lies at a depth of 0.0 Å for P and 0.2 Å for Zn", "note": "The lattice lengths are the unstrained crystal's, and the bare levels the strained film's.", "hse06_gap_eV": 1.17, "r2scan_rvv10_gap_without_spin_orbit_coupling_eV": 0.68, "spin_orbit_coupling_included": true, "bare_ionisation_energy_eV": 4.66, "bare_electron_affinity_eV": 3.48}, "fit": "1 cell of Zn₃P₂(001) on 2 of ZnGa₂O₄(100), with [010] along [001], in 69.3 Å² and 206 atoms; the film is strained by +4.1% and +4.1% in the plane and −4.0% along its normal", "values": {"valence_offset_eV": 2.5, "conduction_offset_eV": -0.75, "work_of_separation_J_per_m2": null, "shortest_distance_across_A": 1.92, "interface_dipole_eV": null, "alignment": "straddling (type I), with the lower conduction edge in Zn₃P₂ and the higher valence edge in Zn₃P₂"}, "standard_errors": {"work_of_separation_J_per_m2": null, "valence_offset_eV": 0.79, "conduction_offset_eV": 0.79, "interface_dipole_eV": null, "shortest_distance_across_A": 0.13}, "definitions": {"valence_offset_eV": "The film's valence edge less the substrate's.", "conduction_offset_eV": "The film's conduction edge less the substrate's.", "work_of_separation_J_per_m2": "The energy to part the interface into two relaxed slabs, with the film still strained.", "shortest_distance_across_A": "The shortest distance between an atom of the substrate and one of the film.", "interface_dipole_eV": "How far joining raises the film's levels against the substrate's, from where a common vacuum level puts them.", "standard_errors": "Rough allowances for tied endings, a field in a slab, charge in r²SCAN's bands or a semimetal's gap on the k-mesh. They aren't statistical, and leave out the method's own error."}, "search": ["ZnGa₂O₄(100) is made neutral by a partly filled outer plane, and ends, before relaxing and in 2 cells of its face, in Zn, Ga₄O₈ at 1.0 Å, Zn₂ at 2.1 Å", "Zn₃P₂ ends, before relaxing and in one cell of its face, in P₂, Zn₂ at 1.2 Å, Zn₄ at 1.6 Å, P₄ at 2.9 Å (the cut goes through a plane of P₄, and leaves it partly filled, with P₂)"], "other_endings": null, "bonding": "shortest distance across 1.92 Å (Zn–O, the film's atom first); contacts within 1.17 times their covalent radii and 0.7 Å of both atoms' shortest: Zn–O 1.4 per nm² at 1.92 Å, P–Zn 1.4 per nm² at 2.35 Å", "structure": {"cell_A": [[5.885, 5.885, 0.0], [-5.885, 5.885, 0.0], [0.0, 0.0, 56.0]], "symbols": "Zn O O O O Ga Ga Ga Ga O O O O Zn Zn O O O O Ga Ga Ga Ga O O O O Zn Zn O O O O Ga Ga Ga Ga O O O O Zn Zn O O O O Ga Ga Ga Ga O O O O Zn Zn O O O O Ga Ga Ga Ga O O O O Zn Zn O O O O Ga Ga Ga Ga O O O O Zn Zn O O O O Ga Ga Ga Ga O O O O Zn Zn O O O O Ga Ga Ga Ga O O O O Zn Zn O O O O Ga Ga Ga Ga O O O O Zn P P Zn Zn Zn Zn Zn Zn P P P P Zn Zn Zn Zn Zn Zn P P P P Zn Zn Zn Zn Zn Zn P P P P Zn Zn Zn Zn Zn Zn P P P P Zn Zn Zn Zn Zn Zn P P P P Zn Zn Zn Zn Zn Zn P P P P Zn Zn Zn Zn Zn Zn P P P P Zn Zn Zn Zn Zn Zn P P", "substrate_atoms": 126, "positions_from_the_learned_potential_A": [[-0.0, 5.88, 7.11], [-2.87, 4.22, 7.41], [-2.87, 7.55, 7.41], [2.87, 4.22, 7.41], [2.87, 7.55, 7.41], [1.55, 2.85, 7.65], [-1.55, 2.85, 7.65], [1.55, 8.92, 7.65], [-1.55, 8.92, 7.65], [0.0, 7.61, 7.48], [-0.0, 4.16, 7.47], [0.0, 1.7, 7.64], [-0.0, 10.07, 7.64], [-2.98, 5.88, 8.41], [2.98, 5.88, 8.41], [-1.33, 2.96, 9.59], [1.33, 8.81, 9.59], [-1.33, 8.81, 9.59], [1.32, 2.96, 9.59], [0.0, 4.38, 9.68], [-0.0, 1.44, 9.57], [0.0, 10.33, 9.57], [0.0, 7.38, 9.68], [-4.53, 5.88, 9.68], [-1.31, 5.88, 9.64], [1.31, 5.88, 9.64], [4.53, 5.88, 9.69], [2.94, 8.83, 10.69], [-2.94, 8.83, 10.69], [0.0, 7.2, 11.62], [-0.0, 10.44, 11.58], [0.0, 1.33, 11.58], [0.0, 4.57, 11.62], [4.42, 5.88, 11.68], [1.48, 5.88, 11.68], [-1.48, 5.88, 11.68], [-4.42, 5.88, 11.67], [-2.94, 4.56, 11.78], [2.94, 7.21, 11.78], [2.94, 4.56, 11.78], [-2.94, 7.21, 11.78], [0.0, 8.83, 12.72], [0.0, 2.94, 12.72], [1.61, 5.88, 13.67], [-1.61, 5.88, 13.67], [-4.28, 5.88, 13.67], [4.28, 5.88, 13.67], [2.94, 7.36, 13.76], [2.94, 4.41, 13.76], [-2.94, 7.36, 13.76], [-2.94, 4.41, 13.76], [-1.61, 8.83, 13.86], [1.61, 8.83, 13.86], [-1.61, 2.94, 13.86], [1.61, 2.94, 13.86], [0.0, 5.88, 14.8], [0.0, 0.0, 14.8], [-2.94, 4.28, 15.75], [-2.94, 7.49, 15.75], [2.94, 4.28, 15.75], [2.94, 7.49, 15.75], [1.47, 2.94, 15.84], [-1.47, 2.94, 15.84], [1.47, 8.83, 15.84], [-1.47, 8.83, 15.84], [-0.0, 7.49, 15.94], [0.0, 4.28, 15.94], [0.0, 1.61, 15.94], [0.0, 10.16, 15.94], [-2.94, 5.88, 16.88], [2.94, 5.88, 16.88], [-1.34, 2.94, 17.83], [1.34, 8.83, 17.83], [-1.34, 8.83, 17.83], [1.34, 2.94, 17.83], [0.0, 4.41, 17.92], [0.0, 1.47, 17.92], [0.0, 10.3, 17.92], [0.0, 7.36, 17.92], [-4.55, 5.88, 18.02], [-1.34, 5.88, 18.02], [1.34, 5.88, 18.02], [4.55, 5.88, 18.02], [-2.94, 2.94, 18.96], [2.94, 2.94, 18.96], [0.0, 7.21, 19.9], [-0.0, 10.44, 19.9], [-0.0, 1.32, 19.9], [0.0, 4.56, 19.9], [4.4, 5.88, 19.99], [1.48, 5.88, 20.01], [-1.46, 5.89, 20.0], [-4.42, 5.88, 19.99], [-2.94, 4.56, 20.08], [2.94, 7.21, 20.11], [2.94, 4.55, 20.11], [-2.94, 7.21, 20.08], [-0.02, 8.82, 20.99], [0.0, 2.95, 20.98], [1.6, 5.89, 22.03], [-1.6, 5.88, 22.01], [-4.28, 5.88, 21.99], [4.29, 5.88, 22.0], [2.95, 7.33, 22.1], [2.94, 4.43, 22.12], [-2.94, 7.36, 22.04], [-2.93, 4.42, 22.04], [-1.6, 8.82, 22.13], [1.61, 8.84, 22.09], [-1.61, 2.96, 22.1], [1.6, 2.93, 22.1], [0.01, 5.88, 23.25], [-0.02, 0.09, 23.13], [-2.99, 4.26, 24.11], [-2.97, 7.48, 24.06], [2.94, 4.15, 24.08], [2.97, 7.6, 24.07], [1.38, 3.01, 24.03], [-1.4, 2.89, 24.04], [1.44, 8.73, 23.98], [-1.47, 8.81, 24.08], [-0.02, 7.58, 24.29], [-0.07, 4.22, 24.3], [0.05, 1.64, 24.31], [0.06, 10.17, 24.28], [-3.26, 5.89, 24.98], [-1.47, 3.16, 48.89], [1.46, 6.11, 48.73], [2.97, 7.58, 47.85], [-0.01, 4.61, 47.84], [-0.29, 1.98, 47.17], [-2.65, 4.33, 47.17], [0.33, 7.25, 46.94], [2.62, 4.96, 46.95], [-1.5, 6.06, 45.99], [1.44, 3.12, 45.99], [4.46, 6.14, 45.99], [1.51, 9.09, 45.98], [-0.21, 10.3, 44.87], [-2.72, 7.79, 44.87], [0.18, 4.8, 44.73], [2.78, 7.4, 44.74], [-2.92, 4.62, 44.35], [0.0, 1.7, 44.34], [-4.41, 6.1, 43.34], [-1.46, 9.04, 43.32], [-1.46, 3.16, 43.25], [1.48, 6.1, 43.22], [-0.01, 7.59, 42.19], [2.97, 4.61, 42.19], [-3.14, 7.37, 41.81], [0.21, 10.71, 41.81], [3.15, 7.77, 41.7], [-0.19, 4.43, 41.7], [-1.46, 6.15, 40.57], [1.53, 3.16, 40.57], [4.42, 6.05, 40.57], [1.43, 9.04, 40.57], [-2.74, 4.43, 39.44], [-0.2, 1.89, 39.43], [2.75, 4.83, 39.32], [0.21, 7.37, 39.33], [-0.01, 10.49, 38.94], [-2.92, 7.59, 38.94], [-4.41, 6.1, 37.91], [-1.47, 3.16, 37.89], [-1.47, 9.04, 37.82], [1.48, 6.1, 37.79], [2.97, 7.59, 36.76], [-0.01, 4.61, 36.76], [0.21, 1.48, 36.38], [-3.14, 4.83, 36.38], [-0.19, 7.77, 36.27], [3.15, 4.43, 36.27], [-1.46, 6.05, 35.14], [1.42, 3.16, 35.14], [4.42, 6.15, 35.14], [1.53, 9.04, 35.14], [-0.19, 10.31, 34.01], [-2.73, 7.77, 34.01], [0.21, 4.83, 33.89], [2.75, 7.37, 33.9], [-2.92, 4.61, 33.51], [-0.01, 1.7, 33.51], [-4.41, 6.1, 32.48], [-1.47, 9.03, 32.45], [-1.45, 3.17, 32.4], [1.48, 6.1, 32.39], [-0.12, 7.44, 31.36], [2.68, 4.35, 31.48], [-3.25, 7.33, 30.83], [0.12, 10.65, 31.02], [3.22, 7.57, 30.97], [-0.37, 4.27, 30.64], [-1.48, 6.16, 29.65], [1.48, 3.22, 29.63], [4.48, 6.06, 29.7], [1.52, 8.92, 29.98], [-3.33, 4.77, 28.94], [0.37, 1.32, 28.72], [3.29, 4.37, 28.62], [-0.08, 8.37, 28.51], [0.05, 10.55, 26.14], [-2.15, 6.97, 27.51], [-4.24, 5.96, 27.14], [-1.56, 9.1, 26.92]], "relaxed_positions_A": [[-0.0, 5.88, 7.11], [-2.87, 4.22, 7.41], [-2.87, 7.55, 7.41], [2.87, 4.22, 7.41], [2.87, 7.55, 7.41], [1.55, 2.85, 7.65], [-1.55, 2.85, 7.65], [1.55, 8.92, 7.65], [-1.55, 8.92, 7.65], [0.0, 7.61, 7.48], [-0.0, 4.16, 7.47], [0.0, 1.7, 7.64], [-0.0, 10.07, 7.64], [-2.98, 5.88, 8.41], [2.98, 5.88, 8.41], [-1.33, 2.96, 9.59], [1.33, 8.81, 9.59], [-1.33, 8.81, 9.59], [1.32, 2.96, 9.59], [0.0, 4.38, 9.68], [-0.0, 1.44, 9.57], [0.0, 10.33, 9.57], [0.0, 7.38, 9.68], [-4.53, 5.88, 9.68], [-1.31, 5.88, 9.64], [1.31, 5.88, 9.64], [4.53, 5.88, 9.69], [2.94, 8.83, 10.69], [-2.94, 8.83, 10.69], [0.0, 7.2, 11.62], [-0.0, 10.44, 11.58], [0.0, 1.33, 11.58], [0.0, 4.57, 11.62], [4.42, 5.88, 11.68], [1.48, 5.88, 11.68], [-1.48, 5.88, 11.68], [-4.42, 5.88, 11.67], [-2.94, 4.56, 11.78], [2.94, 7.21, 11.78], [2.94, 4.56, 11.78], [-2.94, 7.21, 11.78], [0.0, 8.83, 12.72], [0.0, 2.94, 12.72], [1.61, 5.88, 13.67], [-1.61, 5.88, 13.67], [-4.28, 5.88, 13.67], [4.28, 5.88, 13.67], [2.94, 7.36, 13.76], [2.94, 4.41, 13.76], [-2.94, 7.36, 13.76], [-2.94, 4.41, 13.76], [-1.61, 8.83, 13.86], [1.61, 8.83, 13.86], [-1.61, 2.94, 13.86], [1.61, 2.94, 13.86], [0.0, 5.88, 14.8], [0.0, 0.0, 14.8], [-2.94, 4.28, 15.75], [-2.94, 7.49, 15.75], [2.94, 4.28, 15.75], [2.94, 7.49, 15.75], [1.47, 2.94, 15.84], [-1.47, 2.94, 15.84], [1.47, 8.83, 15.84], [-1.47, 8.83, 15.84], [0.0, 7.49, 15.94], [0.0, 4.28, 15.94], [0.0, 1.61, 15.94], [0.0, 10.16, 15.94], [-2.94, 5.88, 16.88], [2.94, 5.88, 16.88], [-1.34, 2.94, 17.83], [1.34, 8.83, 17.83], [-1.34, 8.83, 17.83], [1.34, 2.94, 17.83], [0.0, 4.41, 17.92], [0.0, 1.47, 17.92], [0.0, 10.3, 17.92], [0.0, 7.36, 17.92], [-4.55, 5.88, 18.02], [-1.34, 5.88, 18.02], [1.34, 5.88, 18.02], [4.55, 5.88, 18.02], [-2.94, 2.94, 18.96], [2.94, 2.94, 18.96], [0.0, 7.21, 19.9], [-0.0, 10.44, 19.9], [-0.0, 1.32, 19.9], [0.0, 4.56, 19.89], [4.4, 5.88, 20.0], [1.47, 5.88, 20.02], [-1.46, 5.88, 20.0], [-4.41, 5.88, 19.99], [-2.94, 4.56, 20.08], [2.94, 7.21, 20.1], [2.94, 4.55, 20.11], [-2.94, 7.21, 20.08], [-0.02, 8.83, 20.99], [0.0, 2.94, 20.98], [1.6, 5.89, 22.02], [-1.6, 5.88, 22.0], [-4.28, 5.88, 21.98], [4.29, 5.88, 22.0], [2.95, 7.33, 22.1], [2.94, 4.43, 22.13], [-2.93, 7.36, 22.04], [-2.93, 4.42, 22.05], [-1.6, 8.82, 22.14], [1.61, 8.85, 22.08], [-1.61, 2.96, 22.1], [1.61, 2.93, 22.09], [0.0, 5.88, 23.26], [-0.01, 0.07, 23.14], [-2.99, 4.27, 24.1], [-2.97, 7.47, 24.05], [2.93, 4.15, 24.07], [2.97, 7.6, 24.06], [1.39, 3.0, 24.02], [-1.4, 2.9, 24.03], [1.43, 8.74, 23.98], [-1.47, 8.81, 24.1], [-0.02, 7.58, 24.26], [-0.06, 4.22, 24.28], [0.05, 1.65, 24.28], [0.06, 10.16, 24.26], [-3.27, 5.9, 25.01], [-1.5, 3.15, 48.94], [1.44, 6.1, 48.78], [2.95, 7.57, 47.9], [-0.04, 4.6, 47.89], [-0.32, 1.98, 47.22], [-2.67, 4.32, 47.22], [0.31, 7.24, 46.99], [2.59, 4.96, 47.0], [-1.53, 6.05, 46.04], [1.42, 3.11, 46.04], [4.43, 6.13, 46.04], [1.49, 9.08, 46.03], [-0.23, 10.29, 44.92], [-2.74, 7.78, 44.92], [0.15, 4.79, 44.78], [2.75, 7.39, 44.79], [-2.95, 4.62, 44.4], [-0.02, 1.69, 44.39], [-4.43, 6.09, 43.39], [-1.49, 9.03, 43.37], [-1.49, 3.15, 43.3], [1.45, 6.09, 43.27], [-0.04, 7.58, 42.24], [2.94, 4.6, 42.24], [-3.16, 7.36, 41.86], [0.18, 10.7, 41.86], [3.12, 7.76, 41.75], [-0.22, 4.42, 41.75], [-1.49, 6.14, 40.62], [1.51, 3.15, 40.62], [4.4, 6.04, 40.62], [1.4, 9.03, 40.62], [-2.76, 4.42, 39.49], [-0.22, 1.88, 39.48], [2.72, 4.82, 39.37], [0.18, 7.36, 39.38], [-0.04, 10.48, 38.99], [-2.94, 7.58, 38.99], [-4.43, 6.09, 37.96], [-1.49, 3.15, 37.94], [-1.49, 9.03, 37.87], [1.45, 6.09, 37.84], [2.94, 7.58, 36.81], [-0.04, 4.6, 36.81], [0.19, 1.47, 36.43], [-3.16, 4.82, 36.43], [-0.22, 7.76, 36.32], [3.13, 4.42, 36.32], [-1.49, 6.04, 35.19], [1.4, 3.15, 35.19], [4.4, 6.14, 35.19], [1.51, 9.03, 35.19], [-0.22, 10.3, 34.06], [-2.76, 7.76, 34.06], [0.18, 4.82, 33.94], [2.72, 7.36, 33.95], [-2.94, 4.6, 33.56], [-0.04, 1.69, 33.56], [-4.43, 6.09, 32.53], [-1.49, 9.02, 32.49], [-1.47, 3.17, 32.44], [1.45, 6.09, 32.44], [-0.12, 7.45, 31.39], [2.68, 4.36, 31.51], [-3.25, 7.32, 30.89], [0.11, 10.68, 31.01], [3.21, 7.59, 30.98], [-0.34, 4.27, 30.69], [-1.49, 6.13, 29.69], [1.47, 3.2, 29.66], [4.45, 6.09, 29.71], [1.5, 8.93, 30.0], [-3.33, 4.76, 28.94], [0.35, 1.34, 28.71], [3.26, 4.39, 28.65], [-0.06, 8.38, 28.49], [0.04, 10.54, 26.14], [-2.17, 6.99, 27.59], [-4.25, 5.96, 27.14], [-1.58, 9.11, 26.93]], "largest_force_eV_per_A": 0.037}, "notes_on_the_results": {"warnings": ["ZnGa₂O₄'s bare levels, and so the dipole, are those of its partly filled plane, and may be far from a real surface's. So may the line-up, where the crystals hardly bond.", "Zn₃P₂'s bare levels, and so the dipole, are those of its partly filled plane, and may be far from a real surface's. So may the line-up, where the crystals hardly bond.", "The joined cell has rearranged, moving an atom of Zn in Zn₃P₂ by 2.0 Å, and another search could end elsewhere.", "Alone, the slab of Zn₃P₂ has rearranged, moving an atom of Zn by 1.3 Å. Its bare levels are that slab's, and the work is measured against it.", "Another arrangement ties with the reported one, so its values could have come first.", "The comparison with measurements was made on an earlier build than this pair's runs, and wasn't repeated on theirs."], "why_null": "Values of work_of_separation_J_per_m2, other_endings and interface_dipole_eV that aren't known to be sound are left out."}, "run_times": ["structure search with the learned potential PET-MAD and D3 (206 atoms): 1,141 s on 16 vCPUs (AMD EPYC).", "r²SCAN+rVV10 potentials and edges of a bulk crystal in our DFT code, 2 runs (14 to 40 atoms): 4 to 21 s each on 16 vCPUs (AMD EPYC).", "HSE06 band edges of a bulk crystal in our DFT code (14 atoms): 18 s on 16 vCPUs (Intel Xeon).", "HSE06 band edges of a bulk crystal in our DFT code (40 atoms): 12 s on 60 vCPUs (AMD EPYC).", "r²SCAN+rVV10 relaxation of a slab in our DFT code, 8 runs (80 to 206 atoms): 62 to 2,601 s each on 16 vCPUs (Intel Xeon).", "r²SCAN+rVV10 single point of a slab in our DFT code, 3 runs (206 atoms): 312 to 450 s each on 60 vCPUs (Intel Xeon).", "r²SCAN+rVV10 single point of a slab in our DFT code, 4 runs (80 to 126 atoms): 97 to 315 s each on 16 vCPUs (AMD EPYC, Intel Xeon).", "structure search with the learned potential PET-MAD and D3 (206 atoms): 826 s on 16 vCPUs (AMD EPYC).", "r²SCAN+rVV10 single point of a slab in our DFT code, 3 runs (206 atoms): 165 to 351 s each on 32 vCPUs (AMD EPYC, Intel Xeon).", "r²SCAN+rVV10 single point of a slab in our DFT code, 5 runs (80 to 126 atoms): 54 to 326 s each on 16 vCPUs (AMD EPYC, Intel Xeon).", "potentials and band edges of a bulk crystal in our DFT code, in r²SCAN+rVV10, 2 runs (14 to 40 atoms): 8 s each on 16 vCPUs (AMD EPYC, Intel Xeon).", "r²SCAN+rVV10 relaxation of a slab in our DFT code, 2 runs (206 atoms): 236 to 286 s each on 32 vCPUs (AMD EPYC, Intel Xeon).", "r²SCAN+rVV10 relaxation of a slab in our DFT code, 3 runs (80 to 126 atoms): 42 to 102 s each on 16 vCPUs (AMD EPYC, Intel Xeon).", "energies of bare slabs, with their faces cut and relaxed, in the learned potential PET-MAD with D3, 2 runs (126 atoms): 106 to 155 s each on 4 vCPUs (AMD EPYC).", "HSE06 band edges of ZnGa₂O₄, at listed points and over the zone, in our DFT code (14 atoms): 19 s on 16 vCPUs (AMD EPYC).", "HSE06 band edges of Zn₃P₂, at listed points and over the zone, in our DFT code (40 atoms): 39 s on 16 vCPUs (AMD EPYC)."]}